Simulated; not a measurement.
{"material": "Amm2 La₄O₄Se₃(110) on I-42d AgInTe₂(110)", "family": "junctions of semiconductors and insulators", "design": {"substrate": "AgInTe2", "film": "La4O4Se3", "fit": 1}, "method": "One abrupt interface between two stoichiometric slabs in vacuum, at 0 K, with the film strained to the substrate. Indices are on the axes of each space group's standard setting. Each crystal was relaxed beforehand in r²SCAN+rVV10 in VASP. The learned potential PET-MAD ranked its faces and endings, and with D3 chose the arrangement, and but for magnetic metals and some other magnets set the film's thinning and inner displacements and each slab's far face, which DFT holds as they are. r²SCAN+rVV10 in our DFT code (PAW, 480 eV, dipole correction) relaxed up to 6 Å on each side of the interface, and the same atoms of each slab alone, for up to three pairs of endings. The values are those of the pair with the highest work of separation less the cost of its two cuts, which is the potential's less what the bare slabs gain in DFT. Band edges are those of the unstrained bulk crystals in HSE06, plus any spin–orbit shift from r²SCAN in VASP, lined up by the atoms' potentials in each slab's middle, and followed to the interface along any field there.", "check_against_measurements": {"summary": "The valence offsets were compared with published measurements on 103 pairs, whatever face was measured, and the conduction offsets on 40, many of them derived from measured gaps. They were 0.91 and 0.93 eV off (root mean square). Half of the valence offsets were within 0.38 eV, but 19 missed by over 1 eV, and the worst by 3.9 eV. Sorted afterwards, those with a face that is said to be made neutral by a partly filled plane, or with a warning of a field, did no better than predicting no change, and those with a gap of over 6 eV were about 1.2 eV off. The work and the dipole are unchecked. About a fifth of the library was added after this comparison: most of its magnets, ordered alloys and semimetals, every crystal of over 24 atoms, and those with Pr, Nd or a noble gas.", "properties": {"valence offset": {"bar": "missed, with a mean error in a change of 0.92 eV, against a bar of 0.35 and 1.76 for predicting no change", "least_change_taken_as_resolved": "0.95 eV"}, "conduction offset": {"bar": "missed, with a mean error in a change of 0.70 eV, against a bar of 0.35 and 1.42 for predicting no change", "least_change_taken_as_resolved": "0.95 eV"}}}, "known_limit": "Our DFT code often warns that a k-mesh, which is shifted off Γ, lacks the crystal's symmetry. For 107 bulk crystals with that warning, the HSE06 gaps were within 0.1 eV of VASP's. Its effect on the slabs is untested.", "warnings": ["Nothing tests how far the two crystals would react in time, or whether this interface could be grown. Other faces, endings or oxygen contents can give very different values."], "caution": "Some of these results are doubtful; see the notes after them.", "substrate": {"formula": "AgInTe2", "space_group": "I-42d", "lattice_lengths_A": [6.496, 6.496, 12.691], "face": "(110)", "cells_in_the_ending": 1, "outer_planes_before_relaxing": "AgInTe₂, AgInTe₂ at 2.3 Å", "on_the_relaxed_bare_face": "each element's outermost atom lies at a depth of 0.0 Å for Te, 1.1 Å for In and 1.2 Å for Ag", "hse06_gap_eV": 0.8, "r2scan_rvv10_gap_without_spin_orbit_coupling_eV": 0.55, "spin_orbit_coupling_included": true, "bare_ionisation_energy_eV": 5.24, "bare_electron_affinity_eV": 4.45}, "film": {"formula": "La4O4Se3", "space_group": "Amm2", "lattice_lengths_A": [8.534, 4.092, 13.157], "face": "(110)", "cells_in_the_ending": 1, "outer_planes_before_relaxing": "LaO, Se at 0.4 Å, La₂O₂Se at 0.9 Å, Se at 1.5 Å (the cut goes through a plane of La₂O₂, and leaves it partly filled, with LaO)", "on_the_relaxed_bare_face": "each element's outermost atom lies at a depth of 0.0 Å for Se, 0.1 Å for O and 0.2 Å for La", "note": "The lattice lengths are the unstrained crystal's, and the bare levels the strained film's.", "hse06_gap_eV": 2.23, "r2scan_rvv10_gap_without_spin_orbit_coupling_eV": 1.81, "spin_orbit_coupling_included": true, "bare_ionisation_energy_eV": 5.09, "bare_electron_affinity_eV": 2.86}, "fit": "1 cell of La₄O₄Se₃(110) on 2 of AgInTe₂(110), with [1-10] along [1-10], in 116.6 Å² and 190 atoms; the film is strained by −2.9% and −3.5% in the plane and +2.5% along its normal", "values": {"valence_offset_eV": -1.01, "conduction_offset_eV": 0.42, "work_of_separation_J_per_m2": 0.77, "shortest_distance_across_A": 2.08, "interface_dipole_eV": -1.17, "alignment": "straddling (type I), with the lower conduction edge in AgInTe₂ and the higher valence edge in AgInTe₂"}, "standard_errors": {}, "definitions": {"valence_offset_eV": "The film's valence edge less the substrate's.", "conduction_offset_eV": "The film's conduction edge less the substrate's.", "work_of_separation_J_per_m2": "The energy to part the interface into two relaxed slabs, with the film still strained.", "shortest_distance_across_A": "The shortest distance between an atom of the substrate and one of the film.", "interface_dipole_eV": "How far joining raises the film's levels against the substrate's, from where a common vacuum level puts them."}, "search": ["the learned potential PET-MAD, with D3's dispersion, relaxed 32 placings, and has a work of separation of 0.81 J/m² for this one", "AgInTe₂ ends, before relaxing and in one cell of its face, in AgInTe₂, AgInTe₂ at 2.3 Å", "La₄O₄Se₃ ends, before relaxing and in one cell of its face, in LaO, Se at 0.4 Å, La₂O₂Se at 0.9 Å, Se at 1.5 Å (the cut goes through a plane of La₂O₂, and leaves it partly filled, with LaO)"], "other_endings": [], "bonding": "shortest distance across 2.08 Å (O–In, the film's atom first); contacts within 1.17 times their covalent radii and 0.7 Å of both atoms' shortest: O–In 1.7 per nm² at 2.08–2.18 Å, O–Ag 0.9 per nm² at 2.38 Å, Se–Ag 0.9 per nm² at 2.69 Å, Se–In 0.9 per nm² at 2.74 Å, La–Te 6.0 per nm² at 3.21–3.91 Å", "structure": {"cell_A": [[5.388, 7.442, 0.0], [-10.28, 7.442, 0.0], [0.0, 0.0, 56.0]], "symbols": "Te Ag In Te Te Ag In Te Te Ag In Te Te Ag In Te Te Ag In Te Te Ag In Te Te Ag In Te Te Ag In Te Te Ag In Te Te Ag In Te Te Ag In Te Te Ag In Te Te Ag In Te Te Ag In Te Te Ag In Te Te Ag In Te Te Ag In Te Te Ag In Te Te Ag In Te Te Ag In Te O La Se La La O O Se Se La O O La Se La La O O Se Se La O O La Se La La O O Se Se La O O La Se La La O O Se Se La O O La Se La La O O Se Se La O O La Se La La O O Se Se La O O La Se La La O O Se Se La O O La Se La La O O Se Se La O O La Se La La O O Se Se La O O La Se La La O O Se Se La O", "substrate_atoms": 80, "positions_from_the_learned_potential_A": [[-6.42, 10.29, 7.8], [0.92, 7.6, 8.55], [-1.62, 4.16, 8.5], [-1.25, 6.55, 7.3], [2.86, 6.51, 10.13], [-4.61, 14.59, 9.82], [2.59, 3.72, 10.12], [0.02, 2.61, 10.13], [-1.17, 6.5, 12.35], [-1.22, 3.72, 12.37], [-6.36, 7.44, 12.37], [-6.29, 10.25, 12.39], [0.07, 2.81, 14.65], [2.69, 3.72, 14.67], [-10.28, 7.44, 14.67], [2.74, 6.5, 14.69], [-6.31, 10.22, 16.95], [-6.36, 7.44, 16.96], [-1.22, 3.72, 16.96], [-1.15, 6.53, 16.98], [2.77, 6.53, 19.24], [5.39, 7.44, 19.26], [2.69, 3.72, 19.26], [0.05, 2.77, 19.28], [-1.17, 6.5, 21.54], [-1.22, 3.72, 21.56], [-6.36, 7.44, 21.56], [-6.29, 10.25, 21.58], [0.07, 2.81, 23.84], [2.69, 3.72, 23.86], [5.39, 7.44, 23.86], [2.74, 6.5, 23.87], [-6.46, 10.86, 26.39], [-6.44, 8.26, 25.5], [-1.34, 3.64, 26.13], [-0.98, 6.5, 26.1], [2.92, 7.04, 28.51], [-4.6, 14.22, 28.54], [2.12, 4.37, 28.89], [0.45, 2.29, 27.94], [1.42, 10.29, 7.8], [-6.92, 7.6, 8.55], [-4.07, 11.6, 8.5], [-3.69, 13.99, 7.3], [-4.97, 6.51, 10.13], [-2.17, 7.15, 9.82], [0.14, 11.16, 10.12], [-2.43, 10.05, 10.13], [-3.62, 13.94, 12.35], [-3.67, 11.16, 12.37], [1.47, 7.44, 12.37], [-3.84, 2.81, 12.39], [-2.37, 10.25, 14.65], [0.25, 11.16, 14.67], [-2.45, 7.44, 14.67], [-5.09, 6.5, 14.69], [1.52, 10.22, 16.95], [1.47, 7.44, 16.96], [-3.67, 11.16, 16.96], [-8.98, 6.53, 16.98], [-5.07, 6.53, 19.24], [-2.45, 7.44, 19.26], [0.25, 11.16, 19.26], [-2.4, 10.22, 19.28], [-3.62, 13.94, 21.54], [-3.67, 11.16, 21.56], [1.47, 7.44, 21.56], [-3.84, 2.81, 21.58], [-2.37, 10.25, 23.84], [0.25, 11.16, 23.86], [-2.45, 7.44, 23.86], [-5.09, 6.5, 23.87], [-4.02, 3.12, 26.52], [1.6, 7.84, 26.06], [-3.82, 11.33, 25.92], [-8.75, 6.62, 26.02], [-5.64, 7.75, 28.15], [-3.08, 7.06, 27.64], [-6.38, 5.28, 29.02], [-2.24, 10.32, 28.05], [4.01, 6.93, 48.34], [-7.73, 10.08, 48.37], [-2.92, 12.42, 48.7], [-5.46, 5.83, 47.5], [2.25, 6.36, 47.42], [0.84, 1.7, 47.65], [-2.1, 8.56, 47.52], [-0.32, 4.91, 48.7], [-4.62, 11.02, 47.68], [-4.56, 14.38, 46.96], [-0.11, 11.35, 46.67], [2.22, 4.01, 46.73], [-1.78, 6.77, 46.54], [-2.32, 3.89, 47.9], [0.14, 3.09, 45.85], [-2.08, 10.23, 46.09], [-4.05, 6.13, 45.83], [3.84, 6.08, 45.68], [-6.47, 8.46, 46.22], [1.01, 8.18, 45.52], [-4.09, 3.89, 44.83], [0.0, 0.99, 44.92], [-2.44, 8.3, 44.75], [-6.56, 11.35, 44.82], [-7.83, 5.85, 44.64], [-4.43, 7.55, 43.92], [3.53, 7.47, 43.87], [1.63, 3.17, 43.98], [-0.57, 10.45, 43.84], [-1.12, 5.22, 43.91], [-3.77, 11.53, 43.5], [-8.7, 8.45, 43.06], [-4.55, 5.42, 43.01], [3.26, 5.32, 42.96], [-0.94, 8.29, 42.94], [-2.29, 2.76, 42.58], [1.23, 4.58, 42.05], [-1.03, 11.86, 42.04], [-3.01, 7.62, 42.05], [5.13, 7.39, 42.04], [-5.87, 9.61, 42.02], [1.84, 8.37, 41.47], [-3.03, 5.44, 41.14], [1.09, 2.4, 41.12], [-1.38, 9.74, 41.07], [-5.57, 12.7, 41.05], [-6.92, 7.18, 40.69], [-3.41, 9.0, 40.15], [-0.78, 1.39, 40.15], [2.63, 4.6, 40.15], [-4.9, 4.36, 40.15], [-0.22, 6.59, 40.13], [-2.8, 12.79, 39.58], [-7.67, 9.86, 39.25], [-3.55, 6.82, 39.23], [4.27, 6.71, 39.18], [0.07, 9.68, 39.16], [-1.28, 4.16, 38.8], [2.23, 5.97, 38.26], [-5.41, 5.81, 38.25], [-2.01, 9.01, 38.26], [0.74, 1.34, 38.25], [-4.86, 11.01, 38.24], [-2.54, 2.32, 37.69], [-2.02, 6.83, 37.35], [2.1, 3.79, 37.34], [-0.37, 11.13, 37.29], [-4.57, 14.09, 37.27], [-5.92, 8.57, 36.91], [-2.4, 10.39, 36.37], [0.23, 2.78, 36.36], [3.64, 5.99, 36.37], [-3.89, 5.76, 36.36], [0.78, 7.98, 36.35], [-7.18, 6.74, 35.8], [-6.65, 11.24, 35.5], [-2.54, 8.24, 35.48], [-0.12, 0.65, 35.39], [-4.29, 3.65, 35.38], [-0.27, 5.55, 35.04], [3.23, 7.36, 34.49], [-4.44, 7.22, 34.5], [-0.98, 10.44, 34.44], [1.78, 2.71, 34.53], [-3.83, 12.37, 34.4], [-1.54, 3.72, 33.89], [-1.05, 8.23, 33.6], [3.13, 5.21, 33.61], [-4.7, 5.09, 33.48], [-8.9, 8.02, 33.51], [-5.01, 9.93, 33.16], [-1.29, 11.78, 32.57], [1.28, 4.14, 32.58], [4.61, 7.37, 32.51], [-2.95, 7.3, 32.72], [1.79, 9.34, 32.45], [-6.22, 8.08, 32.01], [-5.67, 12.59, 31.78], [-1.47, 9.62, 31.55], [0.86, 2.03, 31.83], [-3.14, 5.23, 31.58], [0.23, 6.69, 31.27], [-0.98, 1.54, 30.88], [-3.55, 8.68, 30.72], [-5.2, 4.28, 30.54], [2.87, 4.16, 30.82], [-3.07, 13.47, 30.58], [-0.45, 4.78, 29.93], [0.19, 9.47, 29.93], [-3.07, 6.75, 30.02]], "relaxed_positions_A": [[-6.42, 10.29, 7.8], [0.92, 7.6, 8.55], [-1.62, 4.16, 8.5], [-1.25, 6.55, 7.3], [2.86, 6.51, 10.13], [-4.61, 14.59, 9.82], [2.59, 3.72, 10.12], [0.02, 2.61, 10.13], [-1.17, 6.5, 12.35], [-1.22, 3.72, 12.37], [-6.36, 7.44, 12.37], [-6.29, 10.25, 12.39], [0.07, 2.81, 14.65], [2.69, 3.72, 14.67], [-10.28, 7.44, 14.67], [2.74, 6.5, 14.69], [-6.31, 10.22, 16.95], [-6.36, 7.44, 16.96], [-1.22, 3.72, 16.96], [-1.15, 6.53, 16.98], [2.77, 6.53, 19.24], [5.39, 7.44, 19.26], [2.69, 3.72, 19.26], [0.05, 2.77, 19.28], [-1.17, 6.5, 21.54], [-1.22, 3.72, 21.56], [-6.36, 7.44, 21.56], [-6.29, 10.25, 21.58], [0.07, 2.81, 23.84], [2.69, 3.72, 23.86], [5.39, 7.44, 23.86], [2.74, 6.5, 23.87], [-6.47, 10.88, 26.4], [-6.45, 8.29, 25.45], [-1.35, 3.65, 26.12], [-0.96, 6.49, 26.11], [2.93, 7.03, 28.54], [-4.56, 14.22, 28.54], [2.19, 4.32, 28.87], [0.44, 2.3, 27.94], [1.42, 10.29, 7.8], [-6.92, 7.6, 8.55], [-4.07, 11.6, 8.5], [-3.69, 13.99, 7.3], [-4.97, 6.51, 10.13], [-2.17, 7.15, 9.82], [0.14, 11.16, 10.12], [-2.43, 10.05, 10.13], [-3.62, 13.94, 12.35], [-3.67, 11.16, 12.37], [1.47, 7.44, 12.37], [-3.84, 2.81, 12.39], [-2.37, 10.25, 14.65], [0.25, 11.16, 14.67], [-2.45, 7.44, 14.67], [-5.09, 6.5, 14.69], [1.52, 10.22, 16.95], [1.47, 7.44, 16.96], [-3.67, 11.16, 16.96], [-8.98, 6.53, 16.98], [-5.07, 6.53, 19.24], [-2.45, 7.44, 19.26], [0.25, 11.16, 19.26], [-2.4, 10.22, 19.28], [-3.62, 13.94, 21.54], [-3.67, 11.16, 21.56], [1.47, 7.44, 21.56], [-3.84, 2.81, 21.58], [-2.37, 10.25, 23.84], [0.25, 11.16, 23.86], [-2.45, 7.44, 23.86], [-5.09, 6.5, 23.87], [-4.03, 3.13, 26.56], [1.62, 7.87, 26.05], [-3.83, 11.33, 25.9], [-8.74, 6.61, 26.02], [-5.64, 7.74, 28.13], [-3.08, 6.97, 27.65], [-6.32, 5.28, 29.04], [-2.3, 10.38, 28.11], [4.02, 6.91, 48.37], [-7.72, 10.07, 48.4], [-2.9, 12.4, 48.73], [-5.44, 5.81, 47.53], [2.26, 6.34, 47.45], [0.85, 1.68, 47.68], [-2.08, 8.55, 47.55], [-0.3, 4.89, 48.73], [-4.6, 11.0, 47.71], [-4.54, 14.36, 46.99], [-0.09, 11.33, 46.7], [2.23, 3.99, 46.76], [-1.77, 6.75, 46.57], [-2.31, 3.87, 47.93], [0.15, 3.08, 45.88], [-2.06, 10.21, 46.12], [-4.04, 6.11, 45.86], [3.85, 6.06, 45.71], [-6.45, 8.44, 46.25], [1.02, 8.17, 45.55], [-4.07, 3.87, 44.86], [0.02, 0.98, 44.95], [-2.42, 8.28, 44.78], [-6.55, 11.34, 44.85], [-7.82, 5.84, 44.67], [-4.42, 7.54, 43.95], [3.55, 7.45, 43.9], [1.64, 3.15, 44.01], [-0.56, 10.43, 43.87], [-1.11, 5.2, 43.94], [-3.76, 11.52, 43.53], [-8.69, 8.44, 43.09], [-4.54, 5.41, 43.04], [3.27, 5.31, 42.99], [-0.92, 8.27, 42.97], [-2.27, 2.75, 42.61], [1.24, 4.57, 42.08], [-1.02, 11.84, 42.07], [-3.0, 7.6, 42.08], [5.14, 7.37, 42.07], [-5.85, 9.6, 42.05], [1.85, 8.36, 41.5], [-3.02, 5.42, 41.17], [1.11, 2.38, 41.15], [-1.36, 9.72, 41.1], [-5.56, 12.68, 41.08], [-6.91, 7.16, 40.72], [-3.4, 8.98, 40.19], [-0.76, 1.38, 40.18], [2.64, 4.58, 40.18], [-4.88, 4.35, 40.18], [-0.21, 6.57, 40.16], [-2.79, 12.77, 39.61], [-7.65, 9.84, 39.28], [-3.53, 6.8, 39.26], [4.28, 6.7, 39.21], [0.08, 9.66, 39.19], [-1.27, 4.14, 38.83], [2.25, 5.96, 38.29], [-5.4, 5.79, 38.28], [-1.99, 9.0, 38.29], [0.76, 1.32, 38.28], [-4.84, 10.99, 38.27], [-2.53, 2.31, 37.72], [-2.01, 6.81, 37.38], [2.11, 3.77, 37.37], [-0.36, 11.11, 37.32], [-4.55, 14.08, 37.3], [-5.9, 8.55, 36.94], [-2.39, 10.37, 36.4], [0.25, 2.77, 36.39], [3.65, 5.97, 36.4], [-3.88, 5.74, 36.39], [0.8, 7.96, 36.38], [-7.17, 6.72, 35.83], [-6.64, 11.23, 35.5], [-2.53, 8.22, 35.51], [-0.11, 0.64, 35.43], [-4.29, 3.64, 35.38], [-0.24, 5.53, 35.06], [3.26, 7.33, 34.5], [-4.43, 7.2, 34.51], [-0.99, 10.43, 34.47], [1.79, 2.7, 34.55], [-3.82, 12.38, 34.44], [-1.5, 3.69, 33.92], [-1.05, 8.21, 33.61], [3.15, 5.19, 33.6], [-4.69, 5.07, 33.5], [-8.89, 8.02, 33.52], [-5.0, 9.9, 33.15], [-1.26, 11.75, 32.55], [1.31, 4.13, 32.56], [4.62, 7.37, 32.53], [-2.94, 7.26, 32.73], [1.79, 9.35, 32.49], [-6.22, 8.05, 32.03], [-5.64, 12.59, 31.77], [-1.47, 9.6, 31.54], [0.87, 2.02, 31.84], [-3.11, 5.19, 31.6], [0.16, 6.63, 31.28], [-0.97, 1.54, 30.89], [-3.55, 8.61, 30.7], [-5.15, 4.24, 30.55], [2.92, 4.15, 30.8], [-3.02, 13.51, 30.62], [-0.42, 4.71, 29.9], [0.18, 9.44, 29.93], [-3.07, 6.67, 30.01]], "largest_force_eV_per_A": 0.065}, "notes_on_the_results": {"warnings": ["In the slab of La₄O₄Se₃, the elements' potentials have shifted from the bulk's by amounts that differ by 0.30 eV, and their mean places its edges.", "La₄O₄Se₃'s bare levels, and so the dipole, are those of its partly filled plane, and may be far from a real surface's. So may the line-up, where the crystals hardly bond.", "The joined cell has rearranged, moving an atom of In in AgInTe₂ by 2.0 Å, and another search could end elsewhere.", "Alone, the slab of La₄O₄Se₃ has rearranged, moving an atom of Se by 2.2 Å. Its bare levels are that slab's, and the work is measured against it."]}, "run_times": ["structure search with the learned potential PET-MAD and D3 (190 atoms): 317 s on 16 vCPUs (Intel Xeon).", "r²SCAN+rVV10 potentials and edges of a bulk crystal in our DFT code, 2 runs (8 to 11 atoms): 6 to 9 s each on 16 vCPUs (AMD EPYC).", "HSE06 band edges of a bulk crystal in our DFT code, 2 runs (8 to 11 atoms): 16 to 18 s each on 16 vCPUs (AMD EPYC).", "r²SCAN+rVV10 relaxation of a slab in our DFT code, 3 runs (80 to 190 atoms): 154 to 1,644 s each on 16 vCPUs (AMD EPYC).", "r²SCAN+rVV10 single point of a slab in our DFT code, 3 runs (80 to 190 atoms): 86 to 471 s each on 16 vCPUs (AMD EPYC)."]}